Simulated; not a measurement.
{"series": "Adsorption of EtOH on H-ended Si", "what_changes": "the face", "about": "These values are gathered from the members' own records, and the series may have further members that aren't given here. A pair of members is compared in the methods that have both. The methods disagree on it if two put it in opposite orders, each by more than any stated margin, and it's otherwise too close to tell if one is within that margin. Signs are counted likewise. A percentage is null where the mean size is within the margin. Agreement between methods doesn't show that they're right.", "quantities": [{"quantity": "adsorption energy, in eV", "methods_and_checks": ["Plane-wave PAW DFT, with one adsorbate in a periodic slab's cell. A learned potential proposed the poses, r²SCAN+rVV10 relaxed the best, and the other functionals took its lowest structure, which they relaxed again on metals and left as it was elsewhere, so another form may be lower in them. Each value is for the lowest structure found in which the adsorbate stays whole, counted from the clean slab and the free adsorbate, and is negative for binding. A member that reacted in every start, or in effect in its lowest structure, is missing. Reactions weren't searched for and no barrier was calculated, so a member with no remark on a lower product may be only metastable too. Members can also differ in their cell, as each one's coverage shows, and unlike surfaces in their slab's thickness and in how fully they're ended."], "members": [{"member": "Si(100)-(2×1), with one H on each dimer atom", "note": "0.8 per nm²; no bond to the surface; its class is unchecked against measurements", "r²SCAN+rVV10": -0.33, "rev-vdW-DF2": -0.3, "RPBE-D3": -0.26, "HSE06-D3": -0.33, "ωB97M-V": -0.39}, {"member": "Si(110), with one H on each top Si atom", "note": "0.8 per nm²; no bond to the surface; its class is unchecked against measurements", "r²SCAN+rVV10": -0.26, "rev-vdW-DF2": -0.24, "RPBE-D3": -0.24, "HSE06-D3": -0.26, "ωB97M-V": -0.29}, {"member": "Si(111), with one H on each top Si atom", "note": "0.9 per nm²; no bond to the surface; its class is unchecked against measurements", "r²SCAN+rVV10": -0.22, "rev-vdW-DF2": -0.21, "RPBE-D3": -0.21, "HSE06-D3": -0.24, "ωB97M-V": -0.25}], "agreement": {"margin": 0.05, "all methods": {"on_each_member's_sign": {"agree": 3, "disagree": 0}, "on_each_pair's_order": {"agree": 0, "disagree": 0, "too_close_to_tell": 3}}, "rev-vdW-DF2 against r²SCAN+rVV10": {"on_each_member's_sign": {"agree": 3, "disagree": 0}, "on_each_pair's_order": {"agree": 2, "disagree": 0, "too_close_to_tell": 1}, "mean_difference": 0.02, "mean_absolute_difference_as_percent_of_the_mean_size": 7.4, "mean_absolute_difference_in_changes_between_members_as_percent_of_their_mean_size": 18.2}, "RPBE-D3 against r²SCAN+rVV10": {"on_each_member's_sign": {"agree": 3, "disagree": 0}, "on_each_pair's_order": {"agree": 0, "disagree": 0, "too_close_to_tell": 3}, "mean_difference": 0.0333, "mean_absolute_difference_as_percent_of_the_mean_size": 12.3, "mean_absolute_difference_in_changes_between_members_as_percent_of_their_mean_size": 54.5}, "HSE06-D3 against r²SCAN+rVV10": {"on_each_member's_sign": {"agree": 3, "disagree": 0}, "on_each_pair's_order": {"agree": 2, "disagree": 0, "too_close_to_tell": 1}, "mean_difference": -0.00667, "mean_absolute_difference_as_percent_of_the_mean_size": 2.5, "mean_absolute_difference_in_changes_between_members_as_percent_of_their_mean_size": 18.2}, "ωB97M-V against r²SCAN+rVV10": {"on_each_member's_sign": {"agree": 3, "disagree": 0}, "on_each_pair's_order": {"agree": 2, "disagree": 0, "too_close_to_tell": 1}, "mean_difference": -0.04, "mean_absolute_difference_as_percent_of_the_mean_size": 14.8, "mean_absolute_difference_in_changes_between_members_as_percent_of_their_mean_size": 27.3}}}]}